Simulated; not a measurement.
{"series": "Adsorption of water and the alcohols, ROH, on hydroxylated α-Al₂O₃(0001), with 15.3 bridging OH per nm², beyond DFT", "what_changes": "the group R", "about": "These values are gathered from the members' own records, and the series may have further members that aren't given here. A pair of members is compared in the methods that have both. The methods disagree on it if two put it in opposite orders, each by more than any stated margin, and it's otherwise too close to tell if one is within that margin. Signs are counted likewise. A percentage is null where the mean size is within the margin. Agreement between methods doesn't show that they're right.", "quantities": [{"quantity": "adsorption energy, in eV", "methods_and_checks": ["Plane-wave PAW DFT, with one adsorbate in a periodic slab's cell. A learned potential proposed the poses, r²SCAN+rVV10 relaxed the best, and the other functionals took its lowest structure, which they relaxed again on metals and left as it was elsewhere, so another form may be lower in them. Each value is for the lowest structure found in which the adsorbate stays whole, counted from the clean slab and the free adsorbate, and is negative for binding. A member that reacted in every start, or in effect in its lowest structure, is missing. Reactions weren't searched for and no barrier was calculated, so a member with no remark on a lower product may be only metastable too. Members can also differ in their cell, as each one's coverage shows, and unlike surfaces in their slab's thickness and in how fully they're ended. The methods beyond DFT are single points on r²SCAN+rVV10's structures. The RPA takes the whole slab and PBEsol's orbitals, and rSE adds renormalised single excitations. A CCSD(T)-corrected value is RPA+rSE's on the slab, or failing that r²SCAN+rVV10's, plus CCSD(T)'s difference from it on a capped cluster."], "members": [{"member": "H2O", "note": "0.7 per nm²; hydrogen-bonded; in r²SCAN+rVV10 its class is unchecked against measurements; in RPA+rSE its class is unchecked against measurements", "RPA+rSE": -0.64, "RPA": -0.49, "r²SCAN+rVV10": -0.7, "rev-vdW-DF2": -0.66, "RPBE-D3": -0.6, "HSE06-D3": -0.68, "ωB97M-V": -0.62}, {"member": "MeOH", "note": "0.7 per nm²; hydrogen-bonded; in r²SCAN+rVV10 its class is unchecked against measurements; in RPA+rSE its class is unchecked against measurements", "RPA+rSE": -0.67, "RPA": -0.54, "r²SCAN+rVV10": -0.73, "rev-vdW-DF2": -0.68, "RPBE-D3": -0.67, "HSE06-D3": -0.71, "ωB97M-V": -0.68}, {"member": "EtOH", "note": "0.7 per nm²; hydrogen-bonded; in r²SCAN+rVV10 its class is unchecked against measurements; in RPA+rSE its class is unchecked against measurements", "RPA+rSE": -0.72, "RPA": -0.57, "r²SCAN+rVV10": -0.78, "rev-vdW-DF2": -0.73, "RPBE-D3": -0.72, "HSE06-D3": -0.78, "ωB97M-V": -0.74}], "agreement": {"margin": 0.05, "all methods": {"on_each_member's_sign": {"agree": 3, "disagree": 0}, "on_each_pair's_order": {"agree": 1, "disagree": 0, "too_close_to_tell": 2}}, "RPA against RPA+rSE": {"on_each_member's_sign": {"agree": 3, "disagree": 0}, "on_each_pair's_order": {"agree": 1, "disagree": 0, "too_close_to_tell": 2}, "mean_difference": 0.143, "mean_absolute_difference_as_percent_of_the_mean_size": 21.2, "mean_absolute_difference_in_changes_between_members_as_percent_of_their_mean_size": 25.0}, "r²SCAN+rVV10 against RPA+rSE": {"on_each_member's_sign": {"agree": 3, "disagree": 0}, "on_each_pair's_order": {"agree": 1, "disagree": 0, "too_close_to_tell": 2}, "mean_difference": -0.06, "mean_absolute_difference_as_percent_of_the_mean_size": 8.9, "mean_absolute_difference_in_changes_between_members_as_percent_of_their_mean_size": 0.0}, "rev-vdW-DF2 against RPA+rSE": {"on_each_member's_sign": {"agree": 3, "disagree": 0}, "on_each_pair's_order": {"agree": 1, "disagree": 0, "too_close_to_tell": 2}, "mean_difference": -0.0133, "mean_absolute_difference_as_percent_of_the_mean_size": 2.0, "mean_absolute_difference_in_changes_between_members_as_percent_of_their_mean_size": 12.5}, "RPBE-D3 against RPA+rSE": {"on_each_member's_sign": {"agree": 3, "disagree": 0}, "on_each_pair's_order": {"agree": 1, "disagree": 0, "too_close_to_tell": 2}, "mean_difference": 0.0133, "mean_absolute_difference_as_percent_of_the_mean_size": 2.0, "mean_absolute_difference_in_changes_between_members_as_percent_of_their_mean_size": 50.0}, "HSE06-D3 against RPA+rSE": {"on_each_member's_sign": {"agree": 3, "disagree": 0}, "on_each_pair's_order": {"agree": 1, "disagree": 0, "too_close_to_tell": 2}, "mean_difference": -0.0467, "mean_absolute_difference_as_percent_of_the_mean_size": 6.9, "mean_absolute_difference_in_changes_between_members_as_percent_of_their_mean_size": 25.0}, "ωB97M-V against RPA+rSE": {"on_each_member's_sign": {"agree": 3, "disagree": 0}, "on_each_pair's_order": {"agree": 1, "disagree": 0, "too_close_to_tell": 2}, "mean_difference": -0.00333, "mean_absolute_difference_as_percent_of_the_mean_size": 2.5, "mean_absolute_difference_in_changes_between_members_as_percent_of_their_mean_size": 50.0}}}]}